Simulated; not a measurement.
{"series": "P at the grain boundaries of Mo (bcc)", "what_changes": "the boundary", "about": "These values are gathered from the members' own records, and the series may have further members that aren't given here. A pair of members is compared in the methods that have both. The methods disagree on it if two put it in opposite orders, each by more than any stated margin, and it's otherwise too close to tell if one is within that margin. Signs are counted likewise. A percentage is null where the mean size is within the margin. Agreement between methods doesn't show that they're right.", "quantities": [{"quantity": "segregation energy, in eV: the guest's lowest form at the boundary less its lowest in the bulk, so negative where it's bound", "methods_and_checks": ["r²SCAN relaxations, from a learned potential's search, with the other methods as single points on those structures, scaled to their own lattices. They're at 0 K, with one guest in a small periodic cell. In our tests on 14 cases in metals, twice the area moved the lowest segregation energy by 0.04 eV on average (6% of the mean size, and at most 0.20 eV), and the change in the work of separation by 0.05 eV on average (5% of the mean size, and at most 0.39 eV). Harder searches on other potentials found a form over 0.05 eV lower, in the bulk or at the boundary, in none of 40 random cases, and on the faces in 1 of 40. This sort missed its lab check, of segregation energies in metals. Differences between guests' enthalpies in one metal were off by 0.43 eV, or 139% of their measured size. The median of three of our higher-energy boundaries stood for a polycrystal. Ours is the lowest site's energy at 0 K, while a measurement is made hot, and averages over many sites."], "members": [{"member": "Σ3 (112)[1-10] symmetric tilt boundary", "r²SCAN": -0.47, "PBEsol": -0.39, "RPBE": -0.43}, {"member": "Σ3 (110) twist boundary", "r²SCAN": -0.43, "PBEsol": -0.38, "RPBE": -0.41}, {"member": "Σ5 (310)[001] symmetric tilt boundary", "r²SCAN": -1.62, "PBEsol": -1.47, "RPBE": -1.56}, {"member": "Σ13 (431)[-111] symmetric tilt boundary", "r²SCAN": -1.5, "PBEsol": -1.38, "RPBE": -1.38}, {"member": "Σ11 (332)[1-10] symmetric tilt boundary", "r²SCAN": -1.43, "PBEsol": -1.2, "RPBE": -1.32}, {"member": "Σ13 (510)[001] symmetric tilt boundary", "r²SCAN": -2.47, "PBEsol": -2.25, "RPBE": -2.3}, {"member": "Σ7 (321)[-111] symmetric tilt boundary", "r²SCAN": -1.67, "PBEsol": -1.55, "RPBE": -1.52}, {"member": "Σ3 (111)[1-10] symmetric tilt boundary", "note": "Some forms at the boundary were set aside, since their host stayed below the clean cell's energy without the guest. So that cell isn't its own lowest form.", "r²SCAN": -1.83, "PBEsol": -1.58, "RPBE": -1.64}, {"member": "Σ11 (113)[1-10] symmetric tilt boundary", "r²SCAN": -2.22, "PBEsol": -2.04, "RPBE": -2.02}, {"member": "Σ17 (530)[001] symmetric tilt boundary", "r²SCAN": -1.88, "PBEsol": -1.6, "RPBE": -1.75}, {"member": "Σ9 (114)[1-10] symmetric tilt boundary", "r²SCAN": -2.12, "PBEsol": -1.97, "RPBE": -1.92}, {"member": "Σ19 (116)[1-10] symmetric tilt boundary", "r²SCAN": -2.52, "PBEsol": -2.38, "RPBE": -2.32}, {"member": "Σ5 (210)[001] symmetric tilt boundary", "r²SCAN": -2.47, "PBEsol": -2.29, "RPBE": -2.33}, {"member": "Σ9 (221)[1-10] symmetric tilt boundary", "r²SCAN": -2.27, "PBEsol": -2.01, "RPBE": -2.05}, {"member": "Σ5 (001) twist boundary", "r²SCAN": -1.78, "PBEsol": -1.51, "RPBE": -1.58}], "agreement": {"margin": 0.05, "all methods": {"on_each_member's_sign": {"agree": 15, "disagree": 0}, "on_each_pair's_order": {"agree": 92, "disagree": 0, "too_close_to_tell": 13}}, "PBEsol against r²SCAN": {"on_each_member's_sign": {"agree": 15, "disagree": 0}, "on_each_pair's_order": {"agree": 92, "disagree": 0, "too_close_to_tell": 13}, "mean_difference": 0.179, "mean_absolute_difference_as_percent_of_the_mean_size": 10.0, "mean_absolute_difference_in_changes_between_members_as_percent_of_their_mean_size": 11.7}, "RPBE against r²SCAN": {"on_each_member's_sign": {"agree": 15, "disagree": 0}, "on_each_pair's_order": {"agree": 96, "disagree": 0, "too_close_to_tell": 9}, "mean_difference": 0.143, "mean_absolute_difference_as_percent_of_the_mean_size": 8.1, "mean_absolute_difference_in_changes_between_members_as_percent_of_their_mean_size": 10.1}}}, {"quantity": "change in the ideal work of separation, in eV for each guest, when the boundary is parted into two free faces, with the guest in its lowest form on or just under either face", "methods_and_checks": ["r²SCAN relaxations, from a learned potential's search, with the other methods as single points on those structures, scaled to their own lattices. They're at 0 K, with one guest in a small periodic cell. In our tests on 14 cases in metals, twice the area moved the lowest segregation energy by 0.04 eV on average (6% of the mean size, and at most 0.20 eV), and the change in the work of separation by 0.05 eV on average (5% of the mean size, and at most 0.39 eV). Harder searches on other potentials found a form over 0.05 eV lower, in the bulk or at the boundary, in none of 40 random cases, and on the faces in 1 of 40. This sort passed its lab check, of the sign of a guest's effect on cohesion in metals. Most of those measurements are loose, and the size of the change is unchecked."], "members": [{"member": "Σ3 (112)[1-10] symmetric tilt boundary", "r²SCAN": -2.18, "PBEsol": -1.97, "RPBE": -2.0}, {"member": "Σ3 (110) twist boundary", "r²SCAN": -2.03, "PBEsol": -1.68, "RPBE": -1.93}, {"member": "Σ5 (310)[001] symmetric tilt boundary", "r²SCAN": -1.69, "PBEsol": -1.46, "RPBE": -1.51}, {"member": "Σ13 (431)[-111] symmetric tilt boundary", "r²SCAN": -1.28, "PBEsol": -1.13, "RPBE": -1.19}, {"member": "Σ11 (332)[1-10] symmetric tilt boundary", "r²SCAN": -1.28, "PBEsol": -1.23, "RPBE": -1.18}, {"member": "Σ13 (510)[001] symmetric tilt boundary", "r²SCAN": -0.98, "PBEsol": -0.79, "RPBE": -0.86}, {"member": "Σ7 (321)[-111] symmetric tilt boundary", "r²SCAN": -1.11, "PBEsol": -0.95, "RPBE": -1.04}, {"member": "Σ3 (111)[1-10] symmetric tilt boundary", "note": "Some forms at the boundary were set aside, since their host stayed below the clean cell's energy without the guest. So that cell isn't its own lowest form.", "r²SCAN": -0.73, "PBEsol": -0.65, "RPBE": -0.72}, {"member": "Σ11 (113)[1-10] symmetric tilt boundary", "r²SCAN": -0.84, "PBEsol": -0.68, "RPBE": -0.79}, {"member": "Σ17 (530)[001] symmetric tilt boundary", "r²SCAN": -1.51, "PBEsol": -1.41, "RPBE": -1.39}, {"member": "Σ9 (114)[1-10] symmetric tilt boundary", "r²SCAN": -1.06, "PBEsol": -0.87, "RPBE": -1.01}, {"member": "Σ19 (116)[1-10] symmetric tilt boundary", "r²SCAN": -0.86, "PBEsol": -0.62, "RPBE": -0.81}, {"member": "Σ5 (210)[001] symmetric tilt boundary", "r²SCAN": -0.93, "PBEsol": -0.73, "RPBE": -0.8}, {"member": "Σ9 (221)[1-10] symmetric tilt boundary", "r²SCAN": -0.53, "PBEsol": -0.53, "RPBE": -0.55}, {"member": "Σ5 (001) twist boundary", "note": "The host's moves on the faces count from a stored cell, which moves by up to 0.5 Å with no guest.", "r²SCAN": -2.03, "PBEsol": -1.96, "RPBE": -1.93}], "agreement": {"margin": 0.05, "all methods": {"on_each_member's_sign": {"agree": 15, "disagree": 0}, "on_each_pair's_order": {"agree": 93, "disagree": 0, "too_close_to_tell": 12}}, "PBEsol against r²SCAN": {"on_each_member's_sign": {"agree": 15, "disagree": 0}, "on_each_pair's_order": {"agree": 95, "disagree": 0, "too_close_to_tell": 10}, "mean_difference": 0.159, "mean_absolute_difference_as_percent_of_the_mean_size": 12.5, "mean_absolute_difference_in_changes_between_members_as_percent_of_their_mean_size": 17.1}, "RPBE against r²SCAN": {"on_each_member's_sign": {"agree": 15, "disagree": 0}, "on_each_pair's_order": {"agree": 97, "disagree": 0, "too_close_to_tell": 8}, "mean_difference": 0.0887, "mean_absolute_difference_as_percent_of_the_mean_size": 7.2, "mean_absolute_difference_in_changes_between_members_as_percent_of_their_mean_size": 10.8}}}]}